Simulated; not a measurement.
{"series": "Local modes of an interstitial atom in cuprite Cu₂O", "what_changes": "the atom, with its charge", "about": "These values are gathered from the members' own records, and the series may have further members that aren't given here. A pair of members is compared in the methods that have both. The methods disagree on it if two put it in opposite orders, each by more than any stated margin, and it's otherwise too close to tell if one is within that margin. Signs are counted likewise. A percentage is null where the mean size is within the margin. Agreement between methods doesn't show that they're right.", "quantities": [{"quantity": "the harmonic wavenumber of the highest local vibrational mode of the defect's light atoms and their neighbours, in cm⁻¹", "methods_and_checks": ["Plane-wave PAW DFT in VASP, by finite displacements, in cells of 64 to 224 sites. Each method relaxes the defect itself, on one fixed lattice. A mode counts as local only outside the host's phonon bands, so a defect with none may still vibrate faster than one whose mode lies in a gap between them. Another method's value is for the mode that is highest in r²SCAN, though it may not be that method's own highest. It's r²SCAN's value times their ratio, which may be from a smaller cell or fewer k-points. A small v is a vacancy. For modes of H, r²SCAN passed a check against 43 measured lines, mostly stretches, in Si, Ge, III–V and II–VI compounds and oxides. Taking the anharmonic fundamental where one is given, it was 3.3% off on average and 12% at worst, and its changes between defects in one host were 15% off, with the right sign in all 61 that were over 3%. Ten of those stretches have only a harmonic value, which was 5% too high on average. With the same anharmonic shifts, HSE06 was about 4% off (mostly too high), PBEsol 6% (mostly too low) and RPBE 3%."], "members": [{"member": "H_i(+1)", "note": "In r²SCAN it lies 429% above the host's phonon bands. The light atom with the largest share is H (94%), which is nearest to O at 0.98 Å. Its form may be metastable in r²SCAN.", "r²SCAN": 3429.0, "HSE06": 3616.0, "PBEsol": 3309.0}, {"member": "H_i(0)", "note": "In r²SCAN it lies 73% above the host's phonon bands. The light atom with the largest share is H (96%), which is nearest to Cu at 1.82 Å and Cu at 1.82 Å.", "r²SCAN": 1120.0, "HSE06": 1052.0, "PBEsol": 1098.0, "RPBE": 1045.0}], "agreement": {"margin": 10.0, "all methods": {"on_each_member's_sign": {"agree": 2, "disagree": 0}, "on_each_pair's_order": {"agree": 1, "disagree": 0}}, "HSE06 against r²SCAN": {"on_each_member's_sign": {"agree": 2, "disagree": 0}, "on_each_pair's_order": {"agree": 1, "disagree": 0}, "mean_difference": 59.5, "mean_absolute_difference_as_percent_of_the_mean_size": 5.6, "mean_absolute_difference_in_changes_between_members_as_percent_of_their_mean_size": 11.0}, "PBEsol against r²SCAN": {"on_each_member's_sign": {"agree": 2, "disagree": 0}, "on_each_pair's_order": {"agree": 1, "disagree": 0}, "mean_difference": -71.0, "mean_absolute_difference_as_percent_of_the_mean_size": 3.1, "mean_absolute_difference_in_changes_between_members_as_percent_of_their_mean_size": 4.2}}}]}